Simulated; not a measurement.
{"material": "I-42d CuGaTe₂(110) on Fm-3m Cs₂ZrCl₆(110)", "family": "junctions of semiconductors and insulators", "design": {"substrate": "Cs2ZrCl6", "film": "CuGaTe2", "fit": 1}, "method": "One abrupt interface between two stoichiometric slabs in vacuum, at 0 K, with the film strained to the substrate. Indices are on the axes of each space group's standard setting. Each crystal was relaxed beforehand in r²SCAN+rVV10 in VASP. The learned potential PET-MAD ranked its faces and endings, and with D3 chose the arrangement, and but for magnetic metals and some other magnets set the film's thinning and inner displacements and each slab's far face, which DFT holds as they are. r²SCAN+rVV10 in our DFT code (PAW, 480 eV, dipole correction) relaxed up to 6 Å on each side of the interface, and the same atoms of each slab alone, for up to three pairs of endings. The values are those of the pair with the highest work of separation less the cost of its two cuts, which is the potential's. Band edges are those of the unstrained bulk crystals in HSE06, plus any spin–orbit shift from r²SCAN in VASP, lined up by the atoms' potentials in each slab's middle, and followed to the interface along any field there.", "check_against_measurements": {"summary": "The valence offsets were compared with published measurements on 103 pairs, whatever face was measured, and the conduction offsets on 40, many of them derived from measured gaps. They were 0.91 and 0.93 eV off (root mean square). Half of the valence offsets were within 0.38 eV, but 19 missed by over 1 eV, and the worst by 3.9 eV. Sorted afterwards, those with a face that is said to be made neutral by a partly filled plane, or with a warning of a field, did no better than predicting no change, and those with a gap of over 6 eV were about 1.2 eV off. The work and the dipole are unchecked. About a fifth of the library was added after this comparison: most of its magnets, ordered alloys and semimetals, every crystal of over 24 atoms, and those with Pr, Nd or a noble gas.", "properties": {"valence offset": {"bar": "missed, with a mean error in a change of 0.92 eV, against a bar of 0.35 and 1.76 for predicting no change", "least_change_taken_as_resolved": "0.95 eV"}, "conduction offset": {"bar": "missed, with a mean error in a change of 0.70 eV, against a bar of 0.35 and 1.42 for predicting no change", "least_change_taken_as_resolved": "0.95 eV"}}}, "known_limit": "An outer plane is only partly filled on Cs₂ZrCl₆(110) (which keeps Cl₂ of a plane of Cl₄). Such a face's bare levels may be far from a real surface's, and so may the line-up where the crystals hardly bond. The comparison with measurements didn't count these among its partly filled polar planes. Our DFT code often warns that a k-mesh, which is shifted off Γ, lacks the crystal's symmetry. For 107 bulk crystals with that warning, the HSE06 gaps were within 0.1 eV of VASP's. Its effect on the slabs is untested.", "warnings": ["Nothing tests whether the two crystals would react, or whether this interface could be grown. Other faces, endings or oxygen contents can give very different values."], "substrate": {"formula": "Cs2ZrCl6", "space_group": "Fm-3m", "lattice_lengths_A": [10.317, 10.317, 10.317], "face": "(110)", "cells_in_the_ending": 1, "outer_planes_before_relaxing": "Cl₂, Cs₂ZrCl₂ at 1.7 Å", "hse06_gap_eV": 4.92, "r2scan_rvv10_gap_without_spin_orbit_coupling_eV": 4.04, "spin_orbit_coupling_included": true, "bare_ionisation_energy_eV": 8.16, "bare_electron_affinity_eV": 3.23}, "film": {"formula": "CuGaTe2", "space_group": "I-42d", "lattice_lengths_A": [6.003, 6.003, 11.971], "face": "(110)", "cells_in_the_ending": 1, "outer_planes_before_relaxing": "CuGaTe₂, CuGaTe₂ at 2.2 Å", "note": "The lattice lengths are the unstrained crystal's, and the bare levels the strained film's.", "hse06_gap_eV": 1.2, "r2scan_rvv10_gap_without_spin_orbit_coupling_eV": 0.78, "spin_orbit_coupling_included": true, "bare_ionisation_energy_eV": 4.97, "bare_electron_affinity_eV": 3.77}, "fit": "3 cells of CuGaTe₂(110) on 2 of Cs₂ZrCl₆(110), with [1-11] along [1-10], in 150.5 Å² and 222 atoms; the film is strained by −0.5% and −0.8% in the plane and +0.5% along its normal", "values": {"valence_offset_eV": 3.24, "conduction_offset_eV": -0.49, "work_of_separation_J_per_m2": 0.12, "shortest_distance_across_A": 3.44, "interface_dipole_eV": 0.05, "alignment": "straddling (type I), with the lower conduction edge in CuGaTe₂ and the higher valence edge in CuGaTe₂"}, "standard_errors": {}, "definitions": {"valence_offset_eV": "The film's valence edge less the substrate's.", "conduction_offset_eV": "The film's conduction edge less the substrate's.", "work_of_separation_J_per_m2": "The energy to part the interface into two relaxed slabs, with the film still strained.", "shortest_distance_across_A": "The shortest distance between an atom of the substrate and one of the film.", "interface_dipole_eV": "How far joining raises the film's levels against the substrate's, from where a common vacuum level puts them."}, "search": ["the learned potential PET-MAD, with D3's dispersion, relaxed 32 placings, and has a work of separation of 0.13 J/m² for this one", "Cs₂ZrCl₆ ends, before relaxing and in one cell of its face, in Cl₂, Cs₂ZrCl₂ at 1.7 Å", "CuGaTe₂ ends, before relaxing and in one cell of its face, in CuGaTe₂, CuGaTe₂ at 2.2 Å"], "other_endings": [], "bonding": "shortest distance across 3.44 Å (Te–Cl, the film's atom first); contacts within 1.17 times their covalent radii and 0.7 Å of both atoms' shortest: none", "structure": {"cell_A": [[7.295, 0.0, 0.0], [0.0, 20.635, 0.0], [0.0, 0.0, 56.0]], "symbols": "Cl Cl Cs Cs Zr Cl Cl Cl Cl Cl Cl Cs Cs Zr Cl Cl Cl Cl Cl Cl Cs Cs Zr Cl Cl Cl Cl Cl Cl Cs Cs Zr Cl Cl Cl Cl Cl Cl Cs Cs Zr Cl Cl Cl Cl Cl Cl Cs Cs Zr Cl Cl Cl Cl Cl Cl Cs Cs Zr Cl Cl Cl Cl Cl Cl Cs Cs Zr Cl Cl Cl Cl Cl Cl Cs Cs Zr Cl Cl Cl Cl Cl Cl Cs Cs Zr Cl Cl Cl Cl Te Cu Ga Te Te Cu Ga Te Te Cu Ga Te Te Cu Ga Te Te Cu Ga Te Te Cu Ga Te Te Cu Ga Te Te Cu Ga Te Te Cu Ga Te Te Cu Ga Te Te Cu Ga Te Te Cu Ga Te Te Cu Ga Te Te Cu Ga Te Te Cu Ga Te Te Cu Ga Te Te Cu Ga Te Te Cu Ga Te Te Cu Ga Te Te Cu Ga Te Te Cu Ga Te Te Cu Ga Te Te Cu Ga Te Te Cu Ga Te Te Cu Ga Te Te Cu Ga Te Te Cu Ga Te Te Cu Ga Te Te Cu Ga Te Te Cu Ga Te Te Cu Ga Te Te Cu Ga Te Te Cu Ga Te", "substrate_atoms": 90, "positions_from_the_learned_potential_A": [[5.49, 0.0, 6.7], [1.79, 20.63, 6.69], [3.65, 2.44, 8.53], [3.65, 7.87, 8.51], [7.29, 0.0, 8.34], [7.29, 7.84, 8.42], [7.29, 2.48, 8.42], [1.71, 10.32, 10.17], [5.58, 10.31, 10.17], [1.92, 5.16, 10.31], [5.38, 5.15, 10.32], [0.0, 7.76, 12.06], [0.0, 2.56, 12.06], [3.65, 5.16, 12.09], [3.64, 2.69, 12.11], [3.65, 7.63, 12.1], [5.4, 5.16, 13.84], [1.9, 5.16, 13.84], [5.55, 10.32, 13.98], [1.75, 10.32, 13.98], [3.65, 2.58, 15.73], [3.65, 7.74, 15.73], [0.0, 0.0, 15.73], [0.0, 7.84, 15.73], [0.0, 2.47, 15.73], [1.75, 0.0, 17.48], [5.55, 0.0, 17.48], [1.9, 5.16, 17.63], [5.4, 5.16, 17.63], [0.0, 7.76, 19.39], [7.28, 2.56, 19.39], [3.65, 5.15, 19.37], [3.64, 2.68, 19.39], [3.65, 7.63, 19.38], [5.37, 5.14, 21.17], [1.92, 5.16, 21.16], [5.48, 20.62, 21.33], [1.64, 20.6, 21.23], [3.6, 2.44, 22.98], [3.67, 7.9, 22.93], [7.25, 20.56, 23.07], [0.0, 7.93, 23.09], [7.29, 2.4, 23.13], [1.85, 20.45, 24.63], [5.56, 20.55, 24.86], [5.49, 10.32, 6.7], [1.79, 10.31, 6.69], [3.65, 12.76, 8.53], [3.65, 18.19, 8.51], [7.29, 10.32, 8.34], [7.29, 18.16, 8.42], [7.29, 12.8, 8.42], [1.71, 20.63, 10.17], [5.58, 20.63, 10.17], [1.92, 15.48, 10.31], [5.38, 15.47, 10.32], [0.0, 18.08, 12.06], [0.0, 12.87, 12.06], [3.65, 15.48, 12.09], [3.64, 13.0, 12.11], [3.65, 17.95, 12.1], [5.4, 15.48, 13.84], [1.9, 15.48, 13.84], [5.55, 20.63, 13.98], [1.75, 20.63, 13.98], [3.65, 12.9, 15.73], [3.65, 18.06, 15.73], [0.0, 10.32, 15.73], [0.0, 18.16, 15.73], [0.0, 12.79, 15.73], [1.75, 10.32, 17.48], [5.55, 10.32, 17.48], [1.9, 15.48, 17.63], [5.4, 15.48, 17.63], [7.29, 18.06, 19.36], [0.01, 12.9, 19.35], [3.65, 15.48, 19.37], [3.65, 13.01, 19.38], [3.65, 17.95, 19.38], [5.39, 15.48, 21.14], [1.93, 15.48, 21.16], [5.55, 10.39, 21.31], [1.71, 10.35, 21.19], [3.72, 12.9, 22.96], [3.65, 18.06, 22.98], [0.04, 10.41, 23.05], [7.22, 18.09, 23.0], [0.08, 12.88, 22.99], [1.94, 10.41, 24.59], [5.66, 10.51, 24.82], [3.5, 19.02, 49.01], [5.69, 17.91, 48.31], [3.12, 0.87, 48.35], [5.89, 15.64, 49.31], [7.22, 19.21, 46.83], [5.01, 14.93, 46.99], [2.36, 18.22, 46.8], [2.48, 15.6, 46.73], [6.05, 15.66, 44.74], [3.6, 1.07, 44.66], [6.04, 18.29, 44.67], [3.56, 19.15, 44.63], [2.35, 15.73, 42.58], [2.39, 18.28, 42.54], [7.25, 1.07, 42.54], [7.27, 19.08, 42.49], [3.62, 19.08, 40.45], [6.04, 18.28, 40.4], [3.6, 1.07, 40.41], [6.0, 15.73, 40.36], [7.22, 19.17, 38.32], [7.26, 1.08, 38.28], [2.39, 18.27, 38.27], [2.41, 15.64, 38.22], [6.05, 15.64, 36.19], [3.61, 1.08, 36.13], [6.04, 18.27, 36.14], [3.57, 19.17, 36.09], [2.35, 15.73, 34.05], [2.39, 18.28, 34.01], [7.25, 1.07, 34.0], [7.27, 19.08, 33.96], [3.6, 19.07, 31.92], [6.03, 18.28, 31.86], [3.63, 1.06, 31.86], [6.0, 15.71, 31.78], [7.2, 19.25, 29.79], [4.98, 14.98, 29.5], [2.33, 18.26, 29.74], [2.44, 15.63, 29.7], [5.93, 15.59, 27.18], [3.14, 0.88, 28.21], [5.69, 17.9, 28.15], [3.47, 19.07, 27.54], [1.07, 12.14, 49.01], [3.26, 11.03, 48.31], [0.69, 14.63, 48.35], [3.46, 8.76, 49.31], [4.79, 12.33, 46.83], [2.58, 8.06, 46.99], [7.22, 11.34, 46.8], [0.05, 8.72, 46.73], [3.62, 8.78, 44.74], [1.17, 14.82, 44.66], [3.61, 11.41, 44.67], [1.12, 12.27, 44.63], [7.22, 8.85, 42.58], [7.26, 11.4, 42.54], [4.82, 14.83, 42.54], [4.84, 12.2, 42.49], [1.19, 12.2, 40.45], [3.61, 11.4, 40.4], [1.17, 14.83, 40.41], [3.57, 8.85, 40.36], [4.78, 12.29, 38.32], [4.82, 14.84, 38.28], [7.25, 11.39, 38.27], [7.27, 8.76, 38.22], [3.62, 8.76, 36.19], [1.18, 14.84, 36.13], [3.6, 11.39, 36.14], [1.14, 12.29, 36.09], [7.22, 8.85, 34.05], [7.26, 11.4, 34.01], [4.82, 14.83, 34.0], [4.84, 12.2, 33.96], [1.17, 12.21, 31.93], [3.6, 11.42, 31.86], [1.19, 14.83, 31.86], [3.59, 8.86, 31.83], [4.75, 12.37, 29.78], [2.52, 8.08, 29.63], [7.19, 11.41, 29.75], [0.03, 8.78, 29.74], [3.49, 8.62, 27.35], [0.69, 14.63, 28.21], [3.24, 11.0, 28.15], [1.02, 12.2, 27.53], [5.93, 5.26, 49.01], [0.82, 4.16, 48.31], [5.55, 7.75, 48.35], [1.03, 1.88, 49.31], [2.36, 5.45, 46.83], [0.15, 1.18, 46.99], [4.79, 4.46, 46.8], [4.91, 1.84, 46.73], [1.19, 1.9, 44.74], [6.04, 7.95, 44.66], [1.17, 4.53, 44.67], [5.99, 5.39, 44.63], [4.78, 1.97, 42.58], [4.82, 4.52, 42.54], [2.39, 7.95, 42.54], [2.41, 5.32, 42.49], [6.05, 5.32, 40.45], [1.18, 4.52, 40.4], [6.04, 7.95, 40.41], [1.14, 1.97, 40.36], [2.35, 5.41, 38.32], [2.39, 7.96, 38.28], [4.82, 4.51, 38.27], [4.84, 1.88, 38.22], [1.19, 1.88, 36.19], [6.04, 7.96, 36.13], [1.17, 4.51, 36.14], [6.0, 5.41, 36.09], [4.78, 1.97, 34.05], [4.82, 4.52, 34.01], [2.39, 7.95, 34.0], [2.41, 5.32, 33.96], [6.03, 5.32, 31.92], [1.14, 4.5, 31.89], [6.05, 7.95, 31.88], [1.15, 1.94, 31.8], [2.33, 5.49, 29.86], [0.12, 1.24, 29.53], [4.76, 4.5, 29.74], [4.89, 1.88, 29.7], [1.08, 1.88, 27.23], [5.62, 7.73, 28.26], [0.81, 4.14, 28.26], [5.91, 5.31, 27.53]], "relaxed_positions_A": [[5.49, 0.0, 6.7], [1.79, 20.63, 6.69], [3.65, 2.44, 8.53], [3.65, 7.87, 8.51], [7.29, 0.0, 8.34], [7.29, 7.84, 8.42], [7.29, 2.48, 8.42], [1.71, 10.32, 10.17], [5.58, 10.31, 10.17], [1.92, 5.16, 10.31], [5.38, 5.15, 10.32], [0.0, 7.76, 12.06], [0.0, 2.56, 12.06], [3.65, 5.16, 12.09], [3.64, 2.69, 12.11], [3.65, 7.63, 12.1], [5.4, 5.16, 13.84], [1.9, 5.16, 13.84], [5.55, 10.32, 13.98], [1.75, 10.32, 13.98], [3.65, 2.58, 15.73], [3.65, 7.74, 15.73], [0.0, 0.0, 15.73], [0.0, 7.84, 15.73], [0.0, 2.47, 15.73], [1.75, 0.0, 17.48], [5.55, 0.0, 17.48], [1.9, 5.16, 17.63], [5.4, 5.16, 17.63], [-0.0, 7.76, 19.41], [7.29, 2.56, 19.41], [3.65, 5.16, 19.38], [3.64, 2.68, 19.39], [3.65, 7.63, 19.38], [5.38, 5.15, 21.16], [1.92, 5.16, 21.16], [5.51, 20.6, 21.29], [1.68, 20.6, 21.21], [3.64, 2.44, 23.0], [3.69, 7.88, 22.97], [7.28, 20.56, 23.05], [0.02, 7.91, 23.04], [7.3, 2.41, 23.06], [1.88, 20.48, 24.6], [5.57, 20.56, 24.81], [5.49, 10.32, 6.7], [1.79, 10.31, 6.69], [3.65, 12.76, 8.53], [3.65, 18.19, 8.51], [7.29, 10.32, 8.34], [7.29, 18.16, 8.42], [7.29, 12.8, 8.42], [1.71, 20.63, 10.17], [5.58, 20.63, 10.17], [1.92, 15.48, 10.31], [5.38, 15.47, 10.32], [0.0, 18.08, 12.06], [0.0, 12.87, 12.06], [3.65, 15.48, 12.09], [3.64, 13.0, 12.11], [3.65, 17.95, 12.1], [5.4, 15.48, 13.84], [1.9, 15.48, 13.84], [5.55, 20.63, 13.98], [1.75, 20.63, 13.98], [3.65, 12.9, 15.73], [3.65, 18.06, 15.73], [0.0, 10.32, 15.73], [0.0, 18.16, 15.73], [0.0, 12.79, 15.73], [1.75, 10.32, 17.48], [5.55, 10.32, 17.48], [1.9, 15.48, 17.63], [5.4, 15.48, 17.63], [7.29, 18.06, 19.37], [0.0, 12.89, 19.37], [3.65, 15.48, 19.37], [3.65, 13.01, 19.37], [3.65, 17.95, 19.37], [5.4, 15.48, 21.13], [1.92, 15.48, 21.15], [5.56, 10.36, 21.27], [1.72, 10.34, 21.17], [3.71, 12.87, 22.93], [3.66, 18.06, 22.99], [0.04, 10.39, 23.04], [7.25, 18.09, 22.97], [0.06, 12.87, 22.95], [1.94, 10.41, 24.56], [5.63, 10.47, 24.78], [3.48, 19.03, 49.01], [5.68, 17.92, 48.31], [3.11, 0.88, 48.35], [5.88, 15.64, 49.3], [7.21, 19.22, 46.82], [5.0, 14.94, 46.99], [2.35, 18.22, 46.79], [2.47, 15.6, 46.73], [6.04, 15.66, 44.73], [3.59, 1.07, 44.66], [6.03, 18.3, 44.67], [3.54, 19.16, 44.62], [2.34, 15.74, 42.58], [2.38, 18.29, 42.54], [7.24, 1.08, 42.53], [7.26, 19.09, 42.49], [3.61, 19.09, 40.45], [6.03, 18.29, 40.4], [3.59, 1.08, 40.4], [5.99, 15.74, 40.36], [7.2, 19.18, 38.31], [7.24, 1.09, 38.27], [2.38, 18.28, 38.26], [2.39, 15.65, 38.22], [6.04, 15.65, 36.18], [3.59, 1.09, 36.13], [6.02, 18.28, 36.13], [3.56, 19.18, 36.09], [2.34, 15.74, 34.04], [2.38, 18.29, 34.0], [7.24, 1.08, 34.0], [7.26, 19.09, 33.95], [3.6, 19.08, 31.92], [6.02, 18.28, 31.86], [3.62, 1.07, 31.87], [6.0, 15.72, 31.78], [7.19, 19.26, 29.8], [4.96, 14.97, 29.52], [2.33, 18.26, 29.75], [2.45, 15.64, 29.71], [5.96, 15.59, 27.23], [3.17, 0.88, 28.18], [5.71, 17.92, 28.15], [3.47, 19.07, 27.54], [1.05, 12.15, 49.01], [3.24, 11.04, 48.31], [0.67, 14.64, 48.35], [3.44, 8.76, 49.3], [4.78, 12.34, 46.82], [2.57, 8.06, 46.99], [7.21, 11.34, 46.79], [0.03, 8.73, 46.73], [3.61, 8.79, 44.73], [1.16, 14.83, 44.66], [3.59, 11.42, 44.67], [1.11, 12.28, 44.62], [7.2, 8.86, 42.58], [7.24, 11.41, 42.54], [4.81, 14.84, 42.53], [4.82, 12.21, 42.49], [1.18, 12.21, 40.45], [3.59, 11.41, 40.4], [1.16, 14.84, 40.4], [3.56, 8.86, 40.36], [4.77, 12.3, 38.31], [4.81, 14.85, 38.27], [7.24, 11.4, 38.26], [7.26, 8.77, 38.22], [3.61, 8.77, 36.18], [1.16, 14.85, 36.13], [3.59, 11.4, 36.13], [1.12, 12.3, 36.09], [7.2, 8.86, 34.04], [7.24, 11.41, 34.0], [4.81, 14.84, 34.0], [4.82, 12.21, 33.95], [1.16, 12.21, 31.92], [3.58, 11.42, 31.86], [1.18, 14.83, 31.87], [3.57, 8.86, 31.82], [4.74, 12.37, 29.78], [2.49, 8.08, 29.63], [7.18, 11.41, 29.75], [0.01, 8.78, 29.73], [3.49, 8.62, 27.35], [0.73, 14.63, 28.2], [3.25, 11.0, 28.14], [1.01, 12.21, 27.54], [5.92, 5.27, 49.01], [0.81, 4.16, 48.31], [5.54, 7.76, 48.35], [1.01, 1.89, 49.3], [2.35, 5.46, 46.82], [0.13, 1.18, 46.99], [4.78, 4.47, 46.79], [4.9, 1.85, 46.73], [1.17, 1.91, 44.73], [6.02, 7.95, 44.66], [1.16, 4.54, 44.67], [5.97, 5.4, 44.62], [4.77, 1.98, 42.58], [4.81, 4.53, 42.54], [2.38, 7.96, 42.53], [2.39, 5.33, 42.49], [6.04, 5.33, 40.45], [1.16, 4.53, 40.4], [6.02, 7.96, 40.4], [1.12, 1.98, 40.36], [2.34, 5.42, 38.31], [2.38, 7.97, 38.27], [4.81, 4.52, 38.26], [4.82, 1.89, 38.22], [1.18, 1.89, 36.18], [6.03, 7.97, 36.13], [1.16, 4.52, 36.13], [5.99, 5.42, 36.09], [4.77, 1.98, 34.04], [4.81, 4.53, 34.0], [2.38, 7.96, 34.0], [2.39, 5.33, 33.95], [6.02, 5.32, 31.91], [1.14, 4.51, 31.89], [6.04, 7.95, 31.88], [1.14, 1.96, 31.8], [2.32, 5.5, 29.85], [0.09, 1.23, 29.55], [4.75, 4.51, 29.74], [4.87, 1.88, 29.7], [1.08, 1.86, 27.27], [5.63, 7.75, 28.21], [0.83, 4.15, 28.23], [5.91, 5.33, 27.53]], "largest_force_eV_per_A": 0.018}, "run_times": ["structure search with the learned potential PET-MAD and D3 (222 atoms): 442 s on 16 vCPUs (AMD EPYC).", "r²SCAN+rVV10 potentials and edges of a bulk crystal in our DFT code, 2 runs (8 to 9 atoms): 8 s each on 16 vCPUs (AMD EPYC).", "HSE06 band edges of a bulk crystal in our DFT code, 2 runs (8 to 9 atoms): 10 to 24 s each on 16 vCPUs (AMD EPYC, Intel Xeon).", "r²SCAN+rVV10 relaxation of a slab in our DFT code, 3 runs (90 to 222 atoms): 73 to 1,346 s each on 16 vCPUs (AMD EPYC, Intel Xeon).", "r²SCAN+rVV10 single point of a slab in our DFT code (222 atoms): 424 s on 60 vCPUs (AMD EPYC).", "r²SCAN+rVV10 single point of a slab in our DFT code, 2 runs (90 to 132 atoms): 71 to 253 s each on 16 vCPUs (AMD EPYC)."]}